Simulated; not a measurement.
{"material": "amorphous Ge₃₂Se₄₄.₉S₂₃.₁", "family": "chalcogenide glasses", "design": {"Ge": 32, "As": 0, "Sb": 0, "Si": 0, "Ga": 0, "chalcogens": {"Se": 66, "S": 34}}, "nominal_atomic_percent": {"Ge": 32, "Se": 44.88, "S": 23.12}, "method": "One small cell of this glass, which a learned potential quenched from the melt. r²SCAN-D3 in the DFT code relaxed the atoms without spin, in a cell whose volume the potential had set, and HSE06 was run on the result. A gap lies between a cell's highest filled and lowest empty levels at Γ. The gap without tail states leaves about four orbitals per hundred atoms out of each band. The formation energy is from the elements' crystals, with no correction. The quench is many orders of magnitude faster than any real melt's, and the glass has no hydrogen or pores, so a deposited film may be denser or lighter. This composition may crystallise or unmix when it is really melted. In tests r²SCAN-D3 lowered the potential's resting cells by 20 to 75 meV/atom, so the potential's structures are approximate.", "check_against_measurements": "None of these values has been checked against measurements.", "atoms_in_the_cell": {"Ge": 25, "S": 18, "Se": 35}, "shows_crystalline_order": false, "formation_energy_ev_per_atom": -0.224, "r2scan_gap_ev": 0.767, "r2scan_gap_without_tail_states_ev": 1.696, "hse06_gap_ev": 1.319, "hse06_gap_without_tail_states_ev": 2.298, "relaxation": {"converged": true, "steps": 10, "energy_change_ev": -1.174, "largest_force_left_ev_per_angstrom": 0.048}, "structure_from_the_learned_potential": {"cubic_cell_side_angstrom": 13.557, "positions_angstrom": {"Ge": [[0.154, 6.978, 5.565], [2.257, 9.908, 9.809], [9.224, 12.162, 3.248], [11.488, 1.548, 2.456], [8.092, 4.65, 10.617], [0.005, 9.119, 3.298], [2.284, 6.264, 8.809], [8.855, 8.544, 3.454], [10.721, 10.042, 0.913], [7.091, 0.114, 5.953], [7.755, 10.645, 7.858], [6.417, 3.95, 5.462], [0.061, 1.009, 7.127], [0.052, 3.841, 11.15], [4.479, 12.219, 8.329], [6.054, 6.31, 2.648], [7.847, 7.291, 6.592], [4.635, 4.822, 11.065], [13.235, 9.67, 11.995], [1.793, 1.195, 9.557], [12.33, 3.596, 5.289], [4.166, 6.789, 0.282], [1.359, 1.589, 3.874], [1.972, 9.424, 0.542], [10.952, 3.324, 12.72]], "S": [[11.663, 1.976, 6.705], [0.095, 13.392, 9.052], [4.945, 13.23, 6.388], [12.478, 10.689, 2.111], [3.007, 5.499, 12.463], [0.887, 3.641, 4.614], [9.117, 11.599, 1.1], [9.684, 10.35, 4.483], [8.633, 12.553, 7.088], [4.04, 8.97, 13.382], [1.734, 2.403, 11.435], [1.585, 2.513, 7.763], [10.888, 13.501, 3.919], [3.379, 7.88, 9.875], [6.775, 9.279, 6.405], [2.111, 9.727, 2.752], [6.133, 5.846, 6.642], [11.087, 10.17, 12.264]], "Se": [[0.906, 13.315, 5.313], [10.199, 1.439, 0.437], [2.754, 10.789, 7.595], [6.484, 8.577, 3.29], [7.091, 13.138, 3.623], [6.184, 11.127, 9.566], [13.441, 9.372, 9.653], [4.129, 3.235, 5.479], [13.461, 6.76, 3.17], [1.221, 11.292, 12.814], [9.224, 7.298, 8.572], [13.17, 9.301, 5.627], [9.917, 7.887, 1.433], [7.189, 2.445, 10.627], [10.907, 3.671, 3.396], [3.683, 6.176, 2.54], [7.856, 2.341, 6.467], [0.369, 7.836, 13.347], [11.649, 2.622, 10.547], [6.4, 6.336, 10.595], [12.157, 5.55, 6.657], [3.755, 4.369, 8.937], [9.426, 6.772, 4.917], [3.886, 0.229, 10.01], [9.319, 5.063, 12.635], [2.359, 6.663, 6.427], [7.212, 4.332, 3.272], [9.748, 9.751, 8.723], [12.955, 4.451, 13.374], [6.487, 6.318, 0.313], [3.747, 1.88, 3.58], [0.157, 5.807, 9.803], [9.281, 4.758, 8.583], [5.495, 2.888, 12.171], [0.223, 1.186, 1.821]]}}, "structure_relaxed_by_dft": {"cubic_cell_side_angstrom": 13.557, "positions_angstrom": {"Ge": [[0.107, 7.053, 5.527], [1.958, 9.68, 9.744], [9.153, 12.229, 3.209], [11.536, 1.488, 2.482], [8.162, 4.471, 10.464], [0.071, 9.161, 3.133], [2.118, 6.192, 8.957], [8.72, 8.612, 3.517], [10.655, 10.028, 0.927], [6.992, 0.11, 5.915], [7.809, 10.686, 7.971], [6.428, 4.031, 5.479], [0.134, 1.096, 7.143], [13.524, 3.682, 11.231], [4.517, 12.28, 8.41], [6.109, 6.341, 2.653], [7.965, 7.354, 6.784], [4.748, 4.782, 11.152], [13.058, 9.434, 11.839], [1.814, 1.267, 9.568], [12.315, 3.625, 5.33], [4.3, 6.739, 0.371], [1.439, 1.677, 3.901], [2.065, 9.336, 0.284], [10.929, 3.261, 12.737]], "S": [[11.691, 1.966, 6.693], [0.094, 13.466, 9.036], [4.865, 12.988, 6.315], [12.563, 10.677, 1.855], [3.141, 5.418, 12.574], [0.907, 3.657, 4.786], [9.086, 11.628, 1.05], [9.566, 10.436, 4.463], [8.579, 12.592, 7.028], [4.147, 8.912, 13.325], [1.701, 2.329, 11.524], [1.603, 2.621, 7.817], [10.98, 13.36, 3.853], [3.215, 7.892, 10.033], [6.706, 9.222, 6.705], [2.107, 9.921, 2.426], [6.193, 5.927, 6.675], [11.002, 10.092, 12.23]], "Se": [[0.985, 13.387, 5.343], [10.276, 1.36, 0.496], [2.59, 10.938, 7.869], [6.377, 8.574, 3.411], [7.047, 13.273, 3.526], [6.244, 11.329, 9.672], [13.201, 9.174, 9.483], [4.075, 3.561, 5.38], [0.06, 6.782, 3.126], [1.449, 10.956, 11.997], [9.37, 7.248, 8.715], [13.24, 9.428, 5.455], [9.878, 7.912, 1.533], [7.075, 2.359, 10.409], [10.947, 3.601, 3.405], [3.731, 6.223, 2.609], [7.679, 2.328, 6.6], [0.375, 7.756, 13.283], [11.603, 2.421, 10.635], [6.528, 6.235, 10.566], [12.116, 5.597, 6.625], [3.708, 4.441, 9.034], [9.55, 7.049, 5.038], [3.925, 0.33, 10.041], [9.285, 4.928, 12.536], [2.237, 6.75, 6.608], [7.292, 4.411, 3.317], [9.767, 9.862, 8.778], [12.916, 4.351, 13.429], [6.601, 6.368, 0.33], [3.784, 2.083, 3.506], [0.021, 5.726, 9.977], [9.366, 4.658, 8.502], [5.59, 2.823, 12.157], [0.299, 1.248, 1.867]]}}, "run_times": ["a learned potential's quench at 0.5 K/ps in LAMMPS, 4 melts to a run, 4 runs (399 to 401 atoms): 4,319 to 4,826 s each on 4 vCPUs (Intel Xeon).", "a learned potential's quench of 6 small cells in LAMMPS (78 atoms): 209 s on 4 vCPUs (AMD EPYC).", "r²SCAN-D3 relaxation, 6 runs (78 atoms): 96 to 298 s each on 16 vCPUs (AMD EPYC, Intel Xeon).", "r²SCAN-D3 single point, 6 runs (78 atoms): 8 to 19 s each on 16 vCPUs (AMD EPYC).", "HSE06 single point, 6 runs (78 atoms): 25 to 57 s each on 16 vCPUs (AMD EPYC, Intel Xeon)."]}